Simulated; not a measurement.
{"title": "Electromigration barriers: the Pd antisite with a vacancy in PdSi", "crystal": {"formula": "PdSi", "structure": "MnP type", "space group": "Pnma (62)", "r²SCAN conventional cell's edges in Å, and its angles": [5.583, 3.45, 6.13, 90.0, 90.0, 90.0]}, "method": "Plane-wave PAW DFT in our DFT code, in a periodic cell of 96 sites, at the perfect crystal's lattice at 0 K, with no spin–orbit coupling or zero-point energy. The learned potential PET-MAD proposed the starting structures, and gives none of the values. Structures and vibrations are r²SCAN's, without spin, with 0.25 eV of Gaussian smearing and k-points about 0.26 Å⁻¹ apart. Energies are single points on an interpolated mesh that is three times as fine, extrapolated from 0.15 eV of smearing to none, each with a search for lower electronic and magnetic states at 0.41 Å⁻¹. PBEsol and RPBE take those structures, scaled to their own volumes of the crystal. The smooth cutoff's middle is 390 eV in r²SCAN and 360 eV in the others. Each energy is corrected to zero pressure, by r²SCAN's stress and bulk modulus. The vibrations of form 2, form 3, form 4, form 5, form 6, the saddle of hop 2, the saddle of hop 6, the saddle of hop 7, the saddle of hop 8, the saddle of hop 9 and the saddle of hop 14 were run separately, in 95 minutes on an H100, and aren't among its listed runs.", "lab_check": "This method missed its lab check. The main method differed from the measured values of 12 energies of vacancies' formation and migration by 12% on average; 5 elements' activation energies of self-diffusion by 3% on average; 5 elements' diffusion coefficients at high temperatures by a factor of 6.9 on average (all too low); 7 tracers' activation energies in compounds by 27% on average (5 too high); and 4 tracers' diffusion coefficients in compounds by a factor of 110 on average (all too low). Those are in Al, Co, Cu, Mo, MoSi2, Ni2Si, Ni3Al, NiAl, TiAl and W, and we found no firm value for Ru, Rh or Ir. Only the compounds' tracers were outside our limits. Compounds were taken as exactly stoichiometric, though a slight excess of one element can move their energies by more than these misses.", "our_tests": "In r²SCAN, in five or six crystals of high symmetry, cells of over twice the size moved 24 single defects' formation energies by 2% on average (0.13 eV at most), and 10 vacancies' barriers by 2% (0.08 eV). One of those cells' 9 searches for an interstitial missed its lowest form, by 0.2 eV. Denser k-points moved such energies by under 1% on average, and prefactors by up to threefold. A second search, on another potential, repeated 20 of 20 defects' barriers, and VASP's single points differed on 13 by under 1% on average (0.04 eV at most). A search can still miss a lower form or route. ", "about": "As this defect travels it carries 1 Pd atom with it and 2 Si atoms the other way. A migration barrier is the highest saddle of the lowest route found on which the defect advances without end, over the lowest form that has the same atoms, which needn't lie on that route. How much it carries depends on its number too, so the activation energy adds its formation energy, with atoms taken from or given to the bulk. That is an effective energy at 300 °C, with the chemical potentials that the bulk's single defects set at the exact composition. Rates are from classical harmonic transition-state theory, with the forms in equilibrium with each other, and are poor for barriers under about 0.15 eV. All methods use r²SCAN's vibrations of all the free atoms, in which any mode under 1.0 THz counts as that, but for a saddle's unstable one. Diffusion is that of a walk on the listed hops. A hop with no prefactor of its own takes that of r²SCAN's limiting one, and a form with no vibrations of its own takes the entropy of r²SCAN's lowest. The walk's count of parallel paths can be threefold off. The temperatures stand for a working chip, an accelerated test and the hottest step in making its wiring, at zero pressure. The current's force isn't calculated here. Lengths are in Å, volumes in Å³, charges in e and moments in μB. Bader charges are rough, and are left out where the program found their basins unstable.", "search": {"about": "The potential tried hops of near atoms of either element into an empty site, and of two in a chain where one alone fell back. The defect had to stay within about 5 Å across, with at most three further misplaced atoms or empty sites. It sought no saddle over 7 eV. r²SCAN screened the likely hops by single points, and refined the lowest routes by climbing-image elastic bands.", "on the potential": {"forms": 189, "elastic bands": 674}, "in r²SCAN": {"single points": 48, "relaxations": 18, "elastic bands": 20}}, "effective formation energy of its lowest form, eV": {"r²SCAN": 2.65, "PBEsol": 2.74, "RPBE": 2.5, "spread": "0.24 eV, or 9% of their mean size"}, "binding energy of form 1 against its parts far apart (Si vacancy and Pd on Si's site), in eV, positive if bound": {"r²SCAN": -0.17, "PBEsol": -0.18, "RPBE": -0.15}, "supercell": [[0.0, -10.3501, 6.1305], [0.0, 10.3501, 6.1305], [-11.1664, 0.0, -6.1305]], "perfect crystal, in r²SCAN": {"Si": {"mean Bader charge": 0.62, "mean Bader volume": 12.7}, "Pd": {"mean Bader charge": -0.62, "mean Bader volume": 16.8}}, "forms, with energies over each method's lowest": [{"form": 1, "energy, eV": {"r²SCAN": 0.0, "PBEsol": 0.0, "RPBE": 0.0}, "in r²SCAN": {"parts": [{"part": "Si vacancy", "neighbours": {"Pd": "1 at 2.30, 1 at 2.45, 1 at 2.46, 1 at 2.57, 1 at 2.65, 1 at 2.68", "Si": "2 at 2.67"}, "neighbours in the perfect cell": {"Pd": "1 at 2.44, 2 at 2.47, 1 at 2.53, 2 at 2.59", "Si": "2 at 2.76"}, "neighbours' mean Bader charges": {"Pd": -0.63, "Si": 0.65}}, {"part": "Pd on Si's site", "neighbours": {"Si": "2 at 2.43", "Pd": "4 at 2.67 to 2.70, 1 at 2.80, 1 at 2.82"}, "Bader charge": -0.39, "Bader volume": 17.0}], "the parts' distances from each other, from an antisite's lattice site": [4.94], "structure": {"elements, in order": "Si46Pd49", "positions": [[-1.0081, -0.8571, 2.6543], [-1.889, -2.4991, 5.6087], [-3.7896, -0.9107, 0.4456], [-4.6015, 7.7554, 3.5117], [-1.0314, -0.828, 8.7026], [-1.7778, 7.7466, 5.659], [-3.7196, -0.7917, 6.5402], [-4.5792, 0.7937, 3.5294], [-1.0045, 2.5636, 2.6649], [-3.7621, 2.5829, 0.4643], [-4.5866, -9.4374, 3.5302], [-1.0195, 2.54, 8.7095], [-1.8211, 0.8648, -0.4545], [-3.6921, 2.5396, 6.5501], [-4.5607, 4.2486, 3.5296], [-0.9892, -4.3003, 8.7407], [-1.8293, 4.2175, 5.6694], [-3.7699, -4.2859, 6.5336], [-4.6031, -5.9503, 3.5209], [-0.9879, -4.3046, 2.6093], [-1.7889, -6.0371, 5.7123], [-3.7882, 6.048, 6.5624], [-10.166, 4.3149, -2.6302], [-6.3978, -4.1556, 2.7195], [-7.4318, 4.278, -0.3953], [-9.3635, -4.3004, 0.4442], [-10.1821, -2.5906, 3.4848], [-6.4089, -0.9976, 2.72], [-7.3151, -2.5701, 5.6702], [-9.3813, -0.8553, 0.4384], [-10.2543, 0.8513, -2.5669], [-6.5613, -7.6888, 2.6629], [-7.3707, 0.8632, -0.4299], [-9.371, -7.7542, 0.4548], [-10.18, 0.8571, 3.4637], [-6.5562, 2.5221, 2.6621], [-7.4348, 0.8972, 5.7458], [-9.3864, 2.542, 0.4558], [-10.2183, 4.3192, 3.5011], [-6.5548, 6.0192, 2.6078], [-7.3742, -6.0442, -0.4354], [-9.3541, 6.0399, 0.4364], [-10.1666, -2.5917, -2.6486], [-6.5536, 9.5253, 2.6138], [-7.4348, -2.5794, -0.4848], [-9.3563, -0.8514, 6.5587], [-5.6037, -2.5957, 0.9725], [0.012, -0.9482, 4.9275], [-2.6818, -2.6117, 1.7777], [-2.7791, -0.6834, 4.2836], [-5.5587, -2.5669, 7.3306], [-0.0084, -0.8513, 11.0534], [-2.7918, -2.595, 8.0242], [-2.8, 9.4707, 4.2456], [-5.5579, 0.8295, 1.1864], [-0.0039, 2.6447, 4.9355], [-2.7751, 0.8317, 1.8717], [-2.8567, 2.5364, 4.2185], [-5.5836, 0.9703, 7.393], [-0.0152, -7.7771, 4.9386], [-2.8116, 0.8689, 8.0591], [-2.8024, -7.7133, 4.2564], [-5.5724, 4.2259, 1.2568], [-0.0045, 6.018, 4.9434], [-2.7642, 4.3389, 1.8794], [-2.7987, 6.0153, 4.2414], [-5.5637, -6.0099, 1.1877], [0.0046, -4.2816, 4.9508], [-2.7859, 4.3398, 8.0122], [-2.7609, -4.395, 4.2718], [-11.1494, -6.0451, 1.1749], [-5.703, -4.4768, 5.1396], [-8.3574, -6.0231, 1.8874], [-8.379, -4.2919, 4.2312], [-11.1944, -2.5602, 1.1631], [-5.6897, -0.6652, 5.1486], [-8.3562, -2.5846, 1.8756], [-8.3877, -0.873, 4.2302], [-11.1598, 0.8636, -4.965], [-5.5934, 2.6259, -1.1474], [-8.3983, -9.4787, 1.9205], [-8.3833, 2.5831, -1.8803], [-11.146, 0.8473, 1.1814], [-5.6026, 2.5565, 4.9851], [-8.3209, 0.835, 1.8988], [-8.4012, 2.5867, 4.2424], [-11.1685, 4.2832, 1.1738], [-5.5946, 5.9805, 4.9116], [-8.3784, 4.2986, 1.9004], [-8.3861, -4.3313, -1.9097], [-11.1056, 7.7742, 1.1473], [-5.5913, -0.8233, -1.2129], [-8.3482, 7.7694, 1.8833], [-8.3777, -0.8364, -1.904], [-4.7426, -2.5649, 3.5215]]}}}, {"form": 2, "energy, eV": {"r²SCAN": 0.04, "PBEsol": 0.01, "RPBE": 0.04}, "in r²SCAN": {"parts": ["Si vacancy", "Pd on Si's site"], "the parts' distances from each other, from an antisite's lattice site": [4.84], "its vibrations' entropy over form 1's, with thermal expansion, in k": 0.5, "its share of these defects at 300 °C": 0.16}}, {"form": 3, "energy, eV": {"r²SCAN": 0.06, "PBEsol": 0.03, "RPBE": 0.05}, "in r²SCAN": {"parts": ["Si vacancy", "Pd on Si's site"], "the parts' distances from each other, from an antisite's lattice site": [4.94], "its vibrations' entropy over form 1's, with thermal expansion, in k": 0.5, "its share of these defects at 300 °C": 0.21}}, {"form": 4, "energy, eV": {"r²SCAN": 0.08, "PBEsol": 0.08, "RPBE": 0.07}, "in r²SCAN": {"parts": ["Si vacancy", "Pd on Si's site"], "the parts' distances from each other, from an antisite's lattice site": [4.84], "its vibrations' entropy over form 1's, with thermal expansion, in k": 0.5, "its share of these defects at 300 °C": 0.07}}, {"form": 5, "energy, eV": {"r²SCAN": 0.1, "PBEsol": 0.08, "RPBE": 0.08}, "in r²SCAN": {"parts": ["Si vacancy", "Pd on Si's site"], "the parts' distances from each other, from an antisite's lattice site": [4.11], "its vibrations' entropy over form 1's, with thermal expansion, in k": 0.5, "its share of these defects at 300 °C": 0.09}}, {"form": 6, "energy, eV": {"r²SCAN": 0.12, "PBEsol": 0.13, "RPBE": 0.1}, "in r²SCAN": {"parts": ["Si vacancy", "Pd on Si's site"], "the parts' distances from each other, from an antisite's lattice site": [3.61], "its vibrations' entropy over form 1's, with thermal expansion, in k": 0.6, "its share of these defects at 300 °C": 0.07}}, {"form": 7, "energy, eV": {"r²SCAN": 0.19, "PBEsol": 0.18, "RPBE": 0.16}, "in r²SCAN": {"parts": ["Si vacancy", "Pd on Si's site"], "the parts' distances from each other, from an antisite's lattice site": [3.61]}}, {"form": 8, "energy, eV": {"r²SCAN": 0.26, "PBEsol": 0.23, "RPBE": 0.22}, "in r²SCAN": {"parts": ["Si vacancy", "Pd on Si's site"], "the parts' distances from each other, from an antisite's lattice site": [3.45]}}, {"form": 9, "energy, eV": {"r²SCAN": 0.29, "PBEsol": 0.31, "RPBE": 0.24}, "in r²SCAN": {"parts": ["Si vacancy", "Pd on Si's site"], "the parts' distances from each other, from an antisite's lattice site": [2.76], "other atoms far off any site, with that distance": [["Si", 1.44]]}}, {"form": 10, "energy, eV": {"r²SCAN": 0.31, "PBEsol": 0.3, "RPBE": 0.27}, "in r²SCAN": {"parts": ["Si vacancy", "Pd on Si's site"], "the parts' distances from each other, from an antisite's lattice site": [3.54]}}, {"form": 11, "energy, eV": {"r²SCAN": 0.39, "PBEsol": 0.52, "RPBE": 0.34}, "in r²SCAN": {"parts": ["Si vacancy", "Si vacancy", {"part": "Pd interstitial", "neighbours": {"Si": "1 at 2.29, 1 at 2.34, 1 at 2.36", "Pd": "1 at 2.61, 1 at 2.68, 1 at 2.70, 1 at 2.72, 1 at 2.78"}}], "the parts' distances from each other": [2.76, 1.83, 1.67], "other atoms far off any site, with that distance": [["Si", 1.75]]}}, {"form": 12, "energy, eV": {"r²SCAN": 0.42, "PBEsol": 0.46, "RPBE": 0.37}, "in r²SCAN": {"parts": ["Si vacancy", "Pd on Si's site"], "the parts' distances from each other, from an antisite's lattice site": [3.54], "other atoms far off any site, with that distance": [["Si", 1.52]]}}, {"form": 13, "energy, eV": {"r²SCAN": 0.43, "PBEsol": 0.45, "RPBE": 0.38}, "in r²SCAN": {"parts": ["Si vacancy", "Pd on Si's site"], "the parts' distances from each other, from an antisite's lattice site": [2.76]}}, {"form": 14, "energy, eV": {"r²SCAN": 0.54, "PBEsol": 0.62, "RPBE": 0.49}, "in r²SCAN": {"parts": ["Si vacancy", "Pd on Si's site"], "the parts' distances from each other, from an antisite's lattice site": [2.76], "other atoms far off any site, with that distance": [["Si", 1.08]]}}, {"form": 15, "energy, eV": {"r²SCAN": 0.54, "PBEsol": 0.4, "RPBE": 0.43}, "in r²SCAN": {"parts": ["Pd vacancy", "Pd on Si's site", "Pd on Si's site"], "the parts' distances from each other, from an antisite's lattice site": [2.47, 2.47, 3.45], "other atoms far off any site, with that distance": [["Pd", 0.83], ["Pd", 0.82], ["Si", 0.65]]}}, {"form": 16, "energy, eV": {"r²SCAN": 0.59, "PBEsol": 0.65, "RPBE": 0.5}, "in r²SCAN": {"parts": ["Si vacancy", "Pd on Si's site"], "the parts' distances from each other, from an antisite's lattice site": [2.76], "other atoms far off any site, with that distance": [["Pd", 1.37]]}}, {"form": 17, "energy, eV": {"r²SCAN": 1.11, "PBEsol": 1.24, "RPBE": 1.01}, "in r²SCAN": {"parts": ["Si vacancy", "Pd on Si's site"], "the parts' distances from each other, from an antisite's lattice site": [4.11], "other atoms far off any site, with that distance": [["Si", 1.72]]}}], "hops, with energies likewise": [{"hop": 1, "from form": 13, "to form": 9, "moves": ["Si goes 1.13 Å, from Si's site to off the sites"], "saddle, eV": {"r²SCAN": 0.44, "PBEsol": 0.45, "RPBE": 0.38}}, {"hop": 2, "from form": 8, "to form": 9, "moves": ["Si goes 1.55 Å, from Si's site to off the sites"], "saddle, eV": {"r²SCAN": 0.53, "PBEsol": 0.5, "RPBE": 0.46}, "r²SCAN Vineyard prefactor from form 1, THz": 3.8}, {"hop": 3, "from form": 10, "to form": 12, "moves": ["Si goes 1.41 Å, from Si's site to off the sites"], "saddle, eV": {"r²SCAN": 0.59, "PBEsol": 0.58, "RPBE": 0.52}}, {"hop": 4, "from form": 7, "to form": 12, "moves": ["Si goes 1.68 Å along about ⟨2-10⟩, from Si's site to off the sites"], "saddle, eV": {"r²SCAN": 0.59, "PBEsol": 0.61, "RPBE": 0.52}}, {"hop": 5, "from form": 14, "to form": 13, "moves": ["Si goes 1.02 Å, from off the sites to Si's site"], "saddle, eV": {"r²SCAN": 0.59, "PBEsol": 0.62, "RPBE": 0.51}}, {"hop": 6, "from form": 9, "to form": 11, "moves": ["Pd goes 1.73 Å along about ⟨2-10⟩, from Si's site to off the sites"], "saddle, eV": {"r²SCAN": 0.59, "PBEsol": 0.66, "RPBE": 0.48}, "r²SCAN Vineyard prefactor from form 1, THz": 3.8}, {"hop": 7, "from form": 11, "to form": 13, "moves": ["Pd goes 1.6 Å, from off the sites to Si's site", "Si goes 1.45 Å, from off the sites to Si's site"], "saddle, eV": {"r²SCAN": 0.62, "PBEsol": 0.66, "RPBE": 0.53}, "r²SCAN Vineyard prefactor from form 1, THz": 9.5, "note": "To within 0.15 Å, its saddle is also that of hop 8, and they share its rate in the diffusion."}, {"hop": 8, "from form": 13, "to form": 16, "moves": ["Pd goes 1.26 Å, from Si's site to off the sites"], "saddle, eV": {"r²SCAN": 0.62, "PBEsol": 0.66, "RPBE": 0.53}, "r²SCAN Vineyard prefactor from form 1, THz": 9.5, "note": "To within 0.15 Å, its saddle is also that of hop 7, and they share its rate in the diffusion."}, {"hop": 9, "from form": 16, "to form": 9, "moves": ["Pd goes 1.58 Å, from off the sites to Si's site"], "saddle, eV": {"r²SCAN": 0.62, "PBEsol": 0.66, "RPBE": 0.51}, "r²SCAN Vineyard prefactor from form 1, THz": 14.0}, {"hop": 10, "from form": 8, "to form": 15, "moves": ["Pd goes 1.72 Å, from Pd's site to Si's site"], "saddle, eV": {"r²SCAN": 0.67, "PBEsol": 0.57, "RPBE": 0.54}, "r²SCAN Vineyard prefactor from form 1, THz": 180.0}, {"hop": 11, "from form": 7, "to form": 6, "moves": ["Pd goes 2.5 Å, from Pd's site to Si's site", "Pd goes 2.37 Å, from Si's site to Pd's site"], "saddle, eV": {"r²SCAN": 0.83, "PBEsol": 0.71, "RPBE": 0.75}}, {"hop": 12, "from form": 6, "to form": 14, "moves": ["Si goes 2.37 Å, from Si's site to off the sites"], "saddle, eV": {"r²SCAN": 0.91, "PBEsol": 1.0, "RPBE": 0.82}}, {"hop": 13, "from form": 5, "to form": 10, "moves": ["Si goes 3.44 Å, from Si's site to Si's site"], "saddle, eV": {"r²SCAN": 1.06, "PBEsol": 1.19, "RPBE": 0.97}, "r²SCAN Vineyard prefactor from form 1, THz": 3.0}, {"hop": 14, "from form": 4, "to form": 6, "moves": ["Si goes 2.58 Å, from Si's site to Si's site"], "saddle, eV": {"r²SCAN": 1.09, "PBEsol": 1.1, "RPBE": 0.98}, "r²SCAN Vineyard prefactor from form 1, THz": 12.0}, {"hop": 15, "from form": 5, "to form": 5, "moves": ["Pd goes 2.68 Å, from Si's site to Pd's site", "Pd goes 2.54 Å, from Pd's site to Si's site"], "saddle, eV": {"r²SCAN": 1.11, "PBEsol": 0.97, "RPBE": 0.98}, "r²SCAN Vineyard prefactor from form 1, THz": 500.0}, {"hop": 16, "from form": 17, "to form": 4, "moves": ["Si goes 2.15 Å, from off the sites to Si's site"], "saddle, eV": {"r²SCAN": 1.12, "PBEsol": 1.22, "RPBE": 1.02}, "r²SCAN Vineyard prefactor from form 1, THz": 5.7}, {"hop": 17, "from form": 17, "to form": 5, "moves": ["Si goes 1.7 Å, from off the sites to Si's site"], "saddle, eV": {"r²SCAN": 1.13, "PBEsol": 1.25, "RPBE": 1.01}, "r²SCAN Vineyard prefactor from form 1, THz": 7.9}], "directions": {"along a": {"the hops in one period of r²SCAN's route, each in some orientation and sense": [17, 15, 17, 16, 14, 12, 5, 7, 6, 1, 5, 12, 14, 16], "limiting hop": {"r²SCAN": 17, "PBEsol": 17, "RPBE": 16}, "migration barrier, eV": {"r²SCAN": 1.13, "PBEsol": 1.25, "RPBE": 1.02, "spread": "0.23 eV, or 20% of their mean size"}, "form 1 isn't on this route, whose barrier from its own lowest form is, in eV": {"r²SCAN": 1.05, "PBEsol": 1.17, "RPBE": 0.95}, "activation energy, with its formation, eV": {"r²SCAN": 3.78, "PBEsol": 3.99, "RPBE": 3.52, "spread": "0.47 eV, or 12% of their mean size"}, "r²SCAN migration volume": 5.3, "rates": {"r²SCAN unstable mode, i THz": 2.2, "r²SCAN Vineyard prefactor from form 1, in the fixed cell, THz": 7.9, "prefactor with thermal expansion, as used, THz": 74.0, "prefactor in a method with another limiting hop or lowest form, from r²SCAN's vibrations of those, with thermal expansion, as used, THz": {"RPBE": 37.0}, "log10 of the passages over one such saddle each way, per second, over the number of defects in the lowest form": {"100 °C": {"r²SCAN": -1.4, "PBEsol": -3.0, "RPBE": -0.3, "spread": 2.7}, "300 °C": {"r²SCAN": 3.9, "PBEsol": 2.9, "RPBE": 4.6, "spread": 1.7}, "400 °C": {"r²SCAN": 5.4, "PBEsol": 4.5, "RPBE": 5.9, "spread": 1.4}}}, "log10 of the defect's own diffusion coefficient at 300 °C, in cm²/s": {"r²SCAN": -12.2, "PBEsol": -13.1, "RPBE": -11.3}, "limiting saddle, in r²SCAN": {"moving atoms": [{"element": "Si", "off the straight line": 0.12, "neighbours": {"Pd": "1 at 2.31, 1 at 2.37, 1 at 2.38, 1 at 2.48", "Si": "1 at 2.38, 1 at 2.51"}, "Bader charge": 0.62, "Bader volume": 13.2}], "structure": {"elements, in order": "Si46Pd49", "positions": [[-1.0017, -0.9571, 2.6182], [-3.7739, -0.7381, 6.5737], [-3.8413, -0.8643, 0.4555], [-4.5902, 7.7428, 3.5242], [-1.0079, -0.8522, 8.7324], [-1.8129, 7.7738, 5.7371], [-4.6031, 0.7696, 3.5194], [-1.018, 2.5326, 2.6148], [-1.8168, 0.8356, 5.7041], [-3.7663, 2.6492, 0.4746], [-4.5988, -9.4549, 3.538], [-0.9926, 2.6611, 8.7459], [-1.8333, 0.8977, -0.4456], [-3.7813, 2.5869, 6.556], [-4.5672, 4.3223, 3.4821], [-1.0402, -4.2822, 8.728], [-1.8247, 4.3076, 5.7055], [-3.8439, -3.149, 5.8781], [-4.6419, -5.9578, 3.4908], [-1.5522, -2.7001, 5.4163], [-1.8254, -6.0231, 5.7706], [-3.7444, 6.0851, 6.6875], [-10.1938, 4.2883, -2.6021], [-6.5112, -4.2614, 2.654], [-7.3841, 4.3191, -0.4313], [-9.2804, -4.3205, 0.4953], [-10.2044, -2.5709, 3.4946], [-6.4468, -0.9253, 2.6507], [-7.4354, -2.6124, 5.6909], [-9.3542, -0.858, 0.4424], [-10.1815, 0.8158, -2.6805], [-6.5325, -7.7345, 2.6447], [-7.3905, 0.8484, -0.4577], [-9.3647, -7.7532, 0.4384], [-10.1802, 0.9299, 3.478], [-6.5716, 2.5655, 2.6417], [-7.3424, 0.849, 5.6595], [-9.3208, 2.5529, 0.405], [-10.3267, 4.429, 3.3739], [-6.5495, 5.9835, 2.6237], [-7.3974, -6.0406, -0.445], [-9.4445, 6.042, 0.4532], [-10.3006, -2.7238, -2.7075], [-6.5809, 9.5031, 2.6331], [-7.3813, -2.6064, -0.4533], [-9.3125, -0.8148, 6.5113], [-5.6117, -2.6097, 1.1411], [0.0133, -0.8424, 4.9468], [-2.8196, -2.4573, 1.8459], [-2.7974, -0.8634, 4.2779], [-5.6347, -2.6066, 7.3537], [-0.0094, -0.7653, 10.9956], [-2.8027, -2.5216, 8.0383], [-2.8146, 9.504, 4.2698], [-5.5754, 0.8998, 1.1625], [-0.0113, 2.4861, 4.8844], [-2.7889, 0.8209, 1.8861], [-2.8186, 2.5406, 4.2624], [-5.5619, 0.8832, 7.3248], [-0.0096, -7.7043, 4.9494], [-2.7641, 0.9034, 8.0667], [-2.8045, -7.7162, 4.2667], [-5.5901, 4.2234, 1.221], [-0.0352, 6.0385, 4.9219], [-2.7113, 4.2868, 1.9489], [-2.8129, 6.0534, 4.2586], [-5.5888, -6.0406, 1.1578], [0.0807, -4.4512, 5.148], [-2.8147, 4.2408, 7.9851], [-2.8669, -4.5099, 4.2825], [-11.1383, -6.0945, 1.2471], [-5.7083, -4.2955, 4.9808], [-8.3469, -6.0489, 1.9177], [-8.4177, -4.3204, 4.2288], [-11.1607, -2.5706, 1.1725], [-5.6268, -0.9158, 5.0035], [-8.3549, -2.5623, 1.8973], [-8.3626, -0.8629, 4.2133], [-11.1548, 0.8302, -4.9831], [-5.5962, 2.6356, -1.1705], [-8.3489, -9.4812, 1.8755], [-8.3815, 2.5846, -1.903], [-11.1491, 0.8891, 1.1698], [-5.5936, 2.5881, 4.9386], [-8.343, 0.8451, 1.8873], [-8.3849, 2.5708, 4.2384], [-11.0687, 4.137, 0.9941], [-5.5718, 6.0052, 4.9683], [-8.3769, 4.3202, 1.892], [-8.3764, -4.3129, -1.893], [-11.0337, 7.9645, 0.9782], [-5.6119, -0.8493, -1.1872], [-8.3672, 7.7587, 1.8881], [-8.4032, -0.8886, -1.8956], [-0.8027, -4.2504, 2.6195]]}}}, "along b": {"the hops in one period of r²SCAN's route, each in some orientation and sense": [10, 10, 2, 1, 7, 6, 2, 10, 10, 2, 1, 7, 6, 2], "limiting hop": {"r²SCAN": 10, "PBEsol": 8, "RPBE": 10}, "migration barrier, eV": {"r²SCAN": 0.67, "PBEsol": 0.66, "RPBE": 0.54, "spread": "0.12 eV, or 19% of their mean size"}, "form 1 isn't on this route, whose barrier from its own lowest form is, in eV": {"r²SCAN": 0.41, "PBEsol": 0.43, "RPBE": 0.32}, "activation energy, with its formation, eV": {"r²SCAN": 3.31, "PBEsol": 3.4, "RPBE": 3.04, "spread": "0.36 eV, or 11% of their mean size"}, "r²SCAN migration volume": -1.3, "rates": {"r²SCAN unstable mode, i THz": 1.4, "r²SCAN Vineyard prefactor from form 1, in the fixed cell, THz": 180.0, "modes too soft to be harmonic, which count as 1.0 THz, with a slightly unstable one negative": [1.0], "prefactor with thermal expansion, as used, THz": 110.0, "prefactor in a method with another limiting hop or lowest form, from r²SCAN's vibrations of those, with thermal expansion, as used, THz": {"PBEsol": 32.0}, "log10 of the passages over one such saddle each way, per second, over the number of defects in the lowest form": {"100 °C": {"r²SCAN": 5.0, "PBEsol": 4.6, "RPBE": 6.7, "spread": 2.1}, "300 °C": {"r²SCAN": 8.2, "PBEsol": 7.7, "RPBE": 9.2, "spread": 1.5}, "400 °C": {"r²SCAN": 9.0, "PBEsol": 8.6, "RPBE": 9.9, "spread": 1.3}}}, "log10 of the defect's own diffusion coefficient at 300 °C, in cm²/s": {"r²SCAN": -8.7, "PBEsol": -8.7, "RPBE": -7.9}, "limiting saddle, in r²SCAN": {"moving atoms": [{"element": "Pd", "off the straight line": 0.15, "neighbours": {"Si": "1 at 2.38, 1 at 2.40, 1 at 2.46", "Pd": "1 at 2.69, 1 at 2.71, 2 at 2.88"}, "Bader charge": -0.43, "Bader volume": 18.0}], "structure": {"elements, in order": "Si46Pd49", "positions": [[-0.9869, -0.8618, 2.6123], [-1.8824, -2.559, 5.6316], [-3.8471, -0.8575, 0.4957], [-4.607, 7.7347, 3.5057], [-1.009, -0.8626, 8.7535], [-1.8209, 7.7701, 5.7167], [-4.0023, -0.8667, 6.3501], [-1.0164, 2.5451, 2.6227], [-1.8552, 0.8623, 5.6634], [-3.7776, 2.5247, 0.485], [-4.6076, -9.4607, 3.512], [-1.0115, 2.5583, 8.7424], [-1.816, 0.8499, -0.4135], [-3.7736, 2.5818, 6.5655], [-4.5791, 4.2471, 3.5264], [-1.0133, -4.2867, 8.7358], [-1.8218, 4.3159, 5.6892], [-3.7654, -4.3263, 6.5724], [-4.5689, -5.9988, 3.5139], [-1.0155, -4.2725, 2.6188], [-1.8249, -6.0439, 5.703], [-3.7658, 6.0844, 6.5984], [-10.1976, 4.2979, -2.6245], [-6.412, -4.1639, 2.7748], [-7.4639, 4.2409, -0.3769], [-9.3701, -4.2898, 0.4473], [-10.1586, -2.5812, 3.4963], [-6.3975, -0.9084, 2.6418], [-7.155, -2.5885, 5.5104], [-9.3453, -0.8674, 0.4408], [-10.1813, 0.8496, -2.645], [-6.5694, -7.6955, 2.6377], [-7.3694, 0.8556, -0.439], [-9.3517, -7.7522, 0.4508], [-10.1808, 0.8654, 3.4989], [-6.4738, 2.4472, 2.7722], [-7.3988, 0.9099, 5.695], [-9.3707, 2.5632, 0.4584], [-10.218, 4.3338, 3.5088], [-6.55, 5.964, 2.6312], [-7.4112, -5.9954, -0.4039], [-9.3312, 6.0372, 0.4281], [-10.1564, -2.5761, -2.6588], [-6.5283, 9.4797, 2.5689], [-7.393, -2.5914, -0.4655], [-9.2914, -0.877, 6.5171], [-5.596, -2.6133, 1.0709], [0.0303, -0.8697, 4.9421], [-2.7654, -2.5422, 1.8606], [-2.7319, -0.8119, 4.2603], [-5.5552, -2.6633, 7.3107], [-0.0086, -0.8654, 11.0742], [-2.8015, -2.5307, 7.994], [-2.8139, 9.4859, 4.2621], [-5.6042, 0.8716, 1.1687], [-0.0082, 2.569, 4.9554], [-2.7666, 0.8198, 1.8607], [-2.8038, 2.6203, 4.2705], [-5.561, 0.9547, 7.3403], [-0.0263, -7.7546, 4.9566], [-2.7955, 0.8081, 8.0099], [-2.806, -7.7783, 4.2512], [-5.5865, 4.1526, 1.2801], [-0.0124, 6.0361, 4.9466], [-2.7756, 4.2894, 1.8985], [-2.8029, 6.0511, 4.2377], [-5.5745, -5.9314, 1.252], [-0.0119, -4.279, 4.9506], [-2.769, 4.3188, 8.0182], [-2.7996, -4.3617, 4.2666], [-11.166, -6.0304, 1.1781], [-5.6744, -4.6303, 5.1499], [-8.3755, -6.0173, 1.8992], [-8.3901, -4.3211, 4.234], [-11.1907, -2.5722, 1.1565], [-5.4422, 0.1026, 4.6016], [-8.3503, -2.5837, 1.8828], [-8.3135, -0.8653, 4.2204], [-11.1067, 0.8555, -4.9812], [-5.5965, 2.6327, -1.1757], [-8.3391, -9.5019, 1.8839], [-8.3985, 2.5629, -1.8976], [-11.1784, 0.8469, 1.1563], [-5.6574, 2.7666, 5.0686], [-8.3596, 0.8558, 1.8932], [-8.4198, 2.6107, 4.2476], [-11.166, 4.3142, 1.1749], [-5.5888, 5.9866, 4.9498], [-8.3852, 4.2979, 1.9151], [-8.3933, -4.3087, -1.9064], [-11.1015, 7.7631, 1.1483], [-5.595, -0.8581, -1.2139], [-8.3255, 7.7658, 1.8493], [-8.3631, -0.8634, -1.9156], [-4.9886, -2.4365, 3.8312]]}}}, "along c": {"the hops in one period of r²SCAN's route, each in some orientation and sense": [15, 13, 3, 4, 11, 12, 5, 7, 6, 1, 5, 12, 11, 4, 3, 13], "limiting hop": {"r²SCAN": 15, "PBEsol": 13, "RPBE": 15}, "migration barrier, eV": {"r²SCAN": 1.11, "PBEsol": 1.19, "RPBE": 0.98, "spread": "0.21 eV, or 20% of their mean size"}, "form 1 isn't on this route, whose barrier from its own lowest form is, in eV": {"r²SCAN": 1.01, "PBEsol": 1.11, "RPBE": 0.9}, "activation energy, with its formation, eV": {"r²SCAN": 3.75, "PBEsol": 3.93, "RPBE": 3.47, "spread": "0.46 eV, or 12% of their mean size"}, "r²SCAN migration volume": -2.1, "rates": {"r²SCAN unstable mode, i THz": 1.4, "r²SCAN Vineyard prefactor from form 1, in the fixed cell, THz": 500.0, "prefactor with thermal expansion, as used, THz": 210.0, "prefactor in a method with another limiting hop or lowest form, from r²SCAN's vibrations of those, with thermal expansion, as used, THz": {"PBEsol": 37.0}, "log10 of the passages over one such saddle each way, per second, over the number of defects in the lowest form": {"100 °C": {"r²SCAN": -0.6, "PBEsol": -2.5, "RPBE": 1.1, "spread": 3.6}, "300 °C": {"r²SCAN": 4.6, "PBEsol": 3.1, "RPBE": 5.7, "spread": 2.6}, "400 °C": {"r²SCAN": 6.0, "PBEsol": 4.6, "RPBE": 7.0, "spread": 2.4}}}, "log10 of the defect's own diffusion coefficient at 300 °C, in cm²/s": {"r²SCAN": -11.3, "PBEsol": -12.4, "RPBE": -10.5}, "limiting saddle, in r²SCAN": {"moving atoms": [{"element": "Pd", "off the straight line": 0.06, "neighbours": {"Si": "1 at 2.50, 1 at 2.57, 1 at 2.67, 1 at 2.76", "Pd": "1 at 2.59, 1 at 2.67, 1 at 2.80, 1 at 2.82, 1 at 3.02, 1 at 3.10"}, "Bader charge": -0.32, "Bader volume": 17.0}, {"element": "Pd", "off the straight line": 0.22, "neighbours": {"Si": "1 at 2.49, 1 at 2.52, 1 at 2.75, 1 at 2.92", "Pd": "1 at 2.60, 1 at 2.63, 1 at 2.82, 1 at 2.89, 1 at 3.15"}, "Bader charge": -0.31, "Bader volume": 17.3}], "structure": {"elements, in order": "Si46Pd49", "positions": [[-1.9425, -2.2844, 5.2371], [-3.7173, -0.8882, 0.5404], [-4.585, 7.7805, 3.4984], [-1.0099, -0.8908, 8.7295], [-1.7682, 7.763, 5.6706], [-3.7613, -0.9529, 6.3247], [-4.3668, 0.5086, 3.5298], [-0.9932, 2.5239, 2.6234], [-1.7636, 0.586, 5.563], [-3.8228, 2.6944, 0.3724], [-4.5702, -9.4792, 3.5197], [-1.0144, 2.5654, 8.7045], [-1.8134, 0.8768, -0.4786], [-3.7661, 2.5652, 6.5844], [-4.6072, 4.2302, 3.5456], [-1.0381, -4.3113, 8.7375], [-1.8317, 4.2474, 5.6641], [-3.7632, -4.3128, 6.546], [-4.6033, -5.9598, 3.5117], [-0.9532, -4.2573, 2.621], [-1.8078, -6.0126, 5.7096], [-3.8168, 6.0156, 6.5628], [-10.2013, 4.2807, -2.6224], [-6.457, -4.256, 2.6761], [-7.389, 4.3316, -0.4395], [-9.3578, -4.2875, 0.4646], [-10.1933, -2.6056, 3.4956], [-6.4183, -0.9272, 2.7857], [-7.3662, -2.5557, 5.6883], [-9.2267, -0.8819, 0.543], [-10.4101, 0.6755, -2.6334], [-6.6127, -7.7023, 2.6772], [-7.3767, 0.8667, -0.4125], [-9.4348, -7.7665, 0.4759], [-10.2018, 0.8805, 3.4979], [-6.5458, 2.5633, 2.6556], [-7.5279, 0.9655, 5.7969], [-9.3763, 2.5705, 0.4635], [-10.2216, 4.363, 3.4915], [-6.5658, 6.0446, 2.6285], [-7.369, -6.0389, -0.4438], [-9.3826, 6.0573, 0.4369], [-10.2238, -2.554, -2.6559], [-6.5496, 9.5289, 2.6463], [-7.3433, -2.5919, -0.3999], [-9.4261, -0.8534, 6.6026], [-5.5481, -2.5621, 1.2032], [0.1992, -1.012, 5.1416], [-2.7009, -2.7437, 1.734], [-1.669, -0.6051, 3.3779], [-5.5745, -2.5575, 7.3222], [-0.0351, -0.8643, 11.0674], [-2.8182, -2.5692, 7.9822], [-2.8072, 9.4828, 4.2309], [-5.5935, 0.8403, 1.2159], [-0.0195, 2.5668, 4.9591], [-2.8523, 1.0701, 1.7274], [-2.821, 2.4408, 4.2676], [-5.617, 0.992, 7.4322], [-0.0467, -7.7271, 4.922], [-2.8028, 0.7945, 7.9716], [-2.8175, -7.7134, 4.2043], [-5.5908, 4.3114, 1.1963], [-0.031, 6.0036, 4.9249], [-2.7888, 4.2687, 1.9236], [-2.8222, 6.0161, 4.2394], [-5.5864, -6.0624, 1.1699], [-0.0002, -4.2817, 4.9674], [-2.7731, 4.3431, 7.992], [-2.7657, -4.3838, 4.2564], [-11.16, -6.0256, 1.1823], [-5.6297, -4.3004, 4.9994], [-8.3768, -6.0354, 1.8996], [-8.3774, -4.2961, 4.2475], [-11.1856, -2.645, 1.2304], [-5.8537, -0.5773, 5.1913], [-8.3107, -2.6161, 1.9426], [-8.4463, -0.8551, 4.2626], [-11.1685, 0.859, -4.9951], [-5.6194, 2.5991, -1.1715], [-8.4474, -9.4948, 1.9644], [-8.4165, 2.5968, -1.8508], [-11.173, 0.8441, 1.1791], [-5.6112, 2.4819, 4.967], [-8.3397, 0.8931, 1.9381], [-8.4147, 2.6387, 4.2474], [-11.151, 4.309, 1.1574], [-5.5941, 6.0355, 4.9475], [-8.3745, 4.3286, 1.8934], [-8.3814, -4.3096, -1.8786], [-11.0759, 7.7635, 1.1407], [-5.5572, -0.8507, -1.1441], [-8.3492, 7.7689, 1.9025], [-8.3311, -0.8684, -1.8579], [-4.0969, -1.9563, 3.8704]]}}}}, "for reference, copper's vacancy, calculated alike": {"migration barrier, eV": {"r²SCAN": 0.81, "PBEsol": 0.82, "RPBE": 0.69}, "activation energy, with its formation, eV": {"r²SCAN": 1.96, "PBEsol": 2.07, "RPBE": 1.68}}, "doubts": ["Some of these results are doubtful; see the notes after them."], "notes_on_the_results": {"doubts": ["The potential's search left paths untried or unsettled that might be lower.", "On the potential it also had a lower form that was too wide, deep or tangled to be followed."]}, "run_times": ["r²SCAN relaxation of the crystal, and its stresses in each functional, in our DFT code (8 atoms): 150 s on 16 vCPUs (AMD EPYC).", "r²SCAN relaxation in our DFT code (96 atoms): 15 s on 16 vCPUs (AMD EPYC).", "r²SCAN single point, with a search for lower electronic states, in our DFT code (96 atoms): 338 s on 16 vCPUs (AMD EPYC).", "PBEsol single point, with a search for lower electronic states, in our DFT code (96 atoms): 97 s on 16 vCPUs (AMD EPYC).", "RPBE single point, with a search for lower electronic states, in our DFT code (96 atoms): 88 s on 16 vCPUs (AMD EPYC).", "r²SCAN vibrations in our DFT code, 8 runs (95 to 96 atoms): 14 to 494 s each on one H200.", "search for forms and paths on a learned potential (95 atoms): 5,346 s on 16 vCPUs (AMD EPYC).", "r²SCAN single points on proposed structures in our DFT code, 8 runs (95 atoms): 11 to 20 s each on one H200.", "r²SCAN relaxation in our DFT code, 18 runs (95 atoms): 7 to 19 s each on one H200.", "r²SCAN climbing-image elastic band in our DFT code, 20 runs (95 atoms): 13 to 27 s each on one H200.", "r²SCAN single point, with a search for lower electronic states, in our DFT code, 34 runs (95 atoms): 16 to 29 s each on one H200.", "PBEsol single point, with a search for lower electronic states, in our DFT code, 34 runs (95 atoms): 13 to 27 s each on one H200.", "RPBE single point, with a search for lower electronic states, in our DFT code, 34 runs (95 atoms): 12 to 27 s each on one H200."]}